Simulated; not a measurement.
{"property": "segregation of a dopant, solute or vacancy to a planar fault", "host": "RuAl", "host_structure": "B2", "fault": "antiphase boundary on (1 1 0), with a shift of 1/2[1 -1 1]", "guest": "Ga on a site of Al", "series": ["Guests on sites of Al at the antiphase boundary on (1 1 0), with a shift of 1/2[1 -1 1] in B2 RuAl"], "definition": "A segregation energy is that of the cell with the guest at a site, less that with it at the reference, 11.6 Å from the fault's middle. A negative one means that the fault binds the guest. As the clean fault relaxed, its two sides moved 0.6 Å sideways from the ideal structure's.", "method": "r²SCAN, with plane waves and PAW, in a fixed periodic cell of 132 sites, in which the faults lie 23 Å apart and the guest 8.4 Å from its images. The learned potential PET-MAD, which knows no charge, relaxed 15 starts, with the guest or its neighbours pushed off each site. r²SCAN relaxed every atom, from each ideal site, keeping each start's symmetry. The plane waves faded out smoothly about a cutoff of 450 eV, with Gaussian smearing of 0.2 eV, and energies are taken to zero width. It was relaxed on 3×3×1 k-points, and its energy is on 9×8×2. The DFT code's search for lower electronic states ran on each final structure, on the coarser mesh, and included magnetic ones. PBEsol and RPBE repeated the main sites as single points on r²SCAN's structures, at 360 and 360 eV. The structures were scaled by 0.998 for PBEsol and 1.013 for RPBE, which brings the pure host to that functional's own volume. There is no spin–orbit coupling, and no vibration or temperature. Neighbours are listed out to 3.15 Å, or to 1.22 times the nearest one's distance if that is more.", "known_errors": "These segregation energies haven't been checked against measurements. Wider or longer cells, or denser k-meshes, moved the energies of ten substitutional solutes in nonmagnetic elemental metals by 0.005 eV (5%) on average, and at most by 0.02. Larger cells weren't tried in compounds. A search with three times the starts and no symmetry changed one of 13 cases drawn at random, none of them an interstitial, by over 0.01 eV. That was Ni in TiN, by 0.06, which can leave its site in several directions. A metal's expansion is an estimate, corrected by the finer mesh's stress and a guessed stiffness, and can differ by 0.05 Å from its relaxed structure's.", "segregation_energy_on_the_site_nearest_the_fault's_middle_eV": {"r2SCAN": -0.054, "PBEsol": -0.061, "RPBE": -0.081}, "agreement": "The methods agree on the sign. They span 0.027, or 41% of their mean size.", "sites": [{"height_ang": -1.13, "segregation_energy_eV": {"r2SCAN": -0.054, "PBEsol": -0.061, "RPBE": -0.081}, "r2SCAN": {"without_the_guest": {"neighbours_ang": "2 Ru at 2.525, 2 Ru at 2.578, 2 Ru at 2.598, 1 Ru at 2.761, 2 Al at 2.876, 1 Al at 2.922, 1 Al at 2.974, 2 Al at 2.983"}, "neighbours_ang": "2 Ru at 2.547, 2 Ru at 2.579, 2 Ru at 2.596, 1 Ru at 2.711, 1 Al at 2.857, 1 Al at 2.864, 1 Al at 2.973, 2 Al at 2.998, 1 Al at 3.018", "move_off_the_site_ang": 0.04, "segregation_on_the_coarser_mesh_eV": -0.065}}, {"height_ang": -3.19, "segregation_energy_eV": {"r2SCAN": 0.005, "PBEsol": -0.001, "RPBE": -0.007}, "r2SCAN": {"without_the_guest": {"neighbours_ang": "2 Ru at 2.574, 4 Ru at 2.583, 2 Ru at 2.670, 1 Al at 2.922, 1 Al at 2.965, 2 Al at 2.976, 2 Al at 2.983"}, "neighbours_ang": "6 Ru at 2.578, 2 Ru at 2.657, 1 Al at 2.925, 1 Al at 2.978, 3 Al at 3.000, 1 Al at 3.010", "move_off_the_site_ang": 0.02, "segregation_on_the_coarser_mesh_eV": -0.003}}, {"height_ang": -5.28, "segregation_energy_eV": {"r2SCAN": 0.011}, "r2SCAN": {"without_the_guest": {"neighbours_ang": "4 Ru at 2.583, 4 Ru at 2.588, 1 Al at 2.965, 2 Al at 2.979, 3 Al at 2.984"}, "neighbours_ang": "4 Ru at 2.576, 2 Ru at 2.580, 2 Ru at 2.587, 1 Al at 2.984, 1 Al at 2.994, 4 Al at 3.001", "move_off_the_site_ang": 0.01, "segregation_on_the_coarser_mesh_eV": 0.007}}, {"height_ang": -9.5, "segregation_energy_eV": {"r2SCAN": -0.004}, "r2SCAN": {"without_the_guest": {"neighbours_ang": "8 Ru at 2.583, 4 Al at 2.983, 2 Al at 2.987"}, "neighbours_ang": "7 Ru at 2.576, 1 Ru at 2.579, 4 Al at 3.000, 2 Al at 3.006", "move_off_the_site_ang": 0.0, "segregation_on_the_coarser_mesh_eV": -0.008}}, {"height_ang": -11.61, "role": "the reference", "stands_at_eV": 0.0, "r2SCAN": {"without_the_guest": {"neighbours_ang": "8 Ru at 2.584, 6 Al at 2.982"}, "neighbours_ang": "8 Ru at 2.577, 6 Al at 3.000", "move_off_the_site_ang": 0.0}}], "relaxation_volume_at_the_reference_from_the_cell's_pressure_r2SCAN_ang3": 0.5, "clean_fault_r2SCAN": {"energy_mJ_per_m2": 610, "expansion_along_the_normal_ang": 0.17, "volume_for_each_site_ang3": 13.37}, "perfect_crystal_r2SCAN": {"space_group": "Pm-3m (221)", "unstrained_cell_to_which_the_indices_refer": {"a_ang": 2.983, "b_ang": 2.983, "c_ang": 2.983, "alpha": 90.0, "beta": 90.0, "gamma": 90.0}, "bulk_modulus_at_fixed_shape_and_sites_GPa": 220}, "structures_r2SCAN": {"about": "The atoms are those nearest the guest, in Å from it, with z along the fault's normal.", "cell_ang": [[0.0, 8.438, 0.0], [-8.95, 0.0, 0.0], [-1.492, 0.559, 23.374]], "at_a_height_of_-1.13_ang": ["Ga 0.000 0.000 0.000", "Ru 1.485 -0.029 -2.068", "Ru -1.486 -0.028 -2.069", "Ru -1.491 2.100 0.114", "Ru 1.494 2.101 0.114", "Ru -1.492 -2.121 0.108", "Ru 1.495 -2.121 0.109", "Ru -0.006 -1.571 2.209", "Al 1.490 0.529 2.379", "Al -1.503 0.529 2.379", "Al -0.001 2.089 -2.115", "Al -2.996 0.005 -0.042", "Al 2.998 0.006 -0.042", "Al 0.000 -2.150 -2.118", "Ru -0.006 2.653 2.214", "Ru 2.976 -1.567 2.208", "Ru -2.989 -1.567 2.208", "Al 0.000 -0.021 -4.194", "Al 2.982 2.079 -2.105", "Al -2.983 2.079 -2.105", "Al 0.001 -4.216 -0.044", "Al 2.984 -2.137 -2.107", "Al -2.985 -2.137 -2.107", "Ru -0.005 0.560 4.406", "Ru 2.976 2.648 2.211", "Ru -2.989 2.648 2.211", "Al 1.485 -3.691 2.367", "Al -1.497 -3.691 2.367"], "at_the_reference": ["Ga 0.000 0.000 0.000", "Ru -1.484 -0.004 2.104", "Ru 1.484 0.004 -2.104", "Ru 1.487 -2.105 0.001", "Ru 1.487 2.105 0.000", "Ru -1.487 -2.105 0.000", "Ru -1.487 2.105 -0.001", "Ru 1.490 -0.004 2.105", "Ru -1.490 0.004 -2.105", "Al -0.002 -2.120 -2.120", "Al 0.002 2.120 2.120", "Al 3.001 0.000 0.000", "Al -3.001 0.000 0.000", "Al 0.002 -2.125 2.120", "Al -0.002 2.125 -2.120", "Al 2.980 -2.105 -2.105", "Al -2.980 2.105 2.105", "Al 2.984 2.105 2.105", "Al 2.981 2.110 -2.104", "Al -2.981 -2.110 2.104", "Al -2.984 -2.105 -2.105", "Al 2.984 -2.110 2.105", "Al -2.984 2.110 -2.105", "Al 0.000 4.219 0.000", "Al 0.003 0.000 4.220", "Al -0.003 0.000 -4.220"]}, "run_times": ["r²SCAN relaxation of the perfect crystal, in the DFT code (2 atoms): 15 s on 8 vCPUs (AMD EPYC).", "a search of a boundary's structures on the learned potential PET-MAD (22 atoms): 35 s on 16 vCPUs (Intel Xeon).", "r²SCAN relaxation of a fault, with single points of it and of the perfect crystal, in the DFT code (22 atoms): 581 s on 16 vCPUs (AMD EPYC).", "a search of a guest's sites and forms on the learned potential PET-MAD (132 atoms): 43 s on 16 vCPUs (AMD EPYC).", "r²SCAN runs of the wide cell without a guest, in the DFT code, 2 runs (132 atoms): 269 to 456 s each on 16 vCPUs (AMD EPYC).", "r²SCAN relaxation and single point of a guest at one site, in the DFT code, 5 runs (132 atoms): 1,190 to 1,476 s each on 16 vCPUs (AMD EPYC, Intel Xeon).", "PBEsol search for the perfect crystal's volume, in the DFT code (2 atoms): 6 s on 8 vCPUs (AMD EPYC).", "PBEsol single points on r²SCAN's structures, in the DFT code, 3 runs (132 atoms): 579 to 787 s each on 16 vCPUs (AMD EPYC, Intel Xeon).", "RPBE search for the perfect crystal's volume, in the DFT code (2 atoms): 9 s on 8 vCPUs (AMD EPYC).", "RPBE single points on r²SCAN's structures, in the DFT code, 3 runs (132 atoms): 389 to 704 s each on 16 vCPUs (AMD EPYC, Intel Xeon)."]}